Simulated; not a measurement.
{"formula": "La2YSi2", "space_group": "P4/mbm", "property": "Bader charges", "method": {"name": "r²SCAN, with Bader's analysis of the density", "program": "our DFT code", "known_error": "In our tests on over 100 crystals, our DFT code's and VASP's mean charges of an element differed by 0.01 e in the median, and by about 0.3 e at most, in perchlorates, where our DFT code's match a calculation with all the electrons."}, "notes": ["A Bader charge is not an oxidation state: in a salt it's usually smaller, and in an alloy it also counts how the atoms share the space.", "Our own script averages the atoms' charges, and gives any maximum of the density on a bond between two like atoms of a non-metal or metalloid to those atoms.", "Electrons between the atoms, as in an electride, count as an atom's unless the density has a maximum there."], "caution": "The crystal's structure or ground state is in some doubt; see the notes after the results.", "values": {"mean_charges_e": {"La": 1.17, "Y": 0.99, "Si": -1.67}, "mean_basin_volumes_Å3": {"La": 25.6, "Y": 24.0, "Si": 30.1}}, "structure": {"cell": {"a": 7.717, "c": 4.545}, "sites": [["La", "4g", 0.1766, 0.6766, 0], ["Y", "2b", 0, 0, 0.5], ["Si", "4h", 0.3867, 0.8867, 0.5]], "relaxed_in": "r²SCAN", "starting_structure": "a guess, made by putting other elements into another crystal's structure, and relaxing or resizing it with learned potentials"}, "ground_state": {"method": "r²SCAN", "program": "our DFT code", "energy_above_hull_meV_per_atom": 0, "magnetic_order": "ferromagnetic", "kind_of_order_is_decided_in_this_method": false}, "notes_on_the_results": {"notes": ["The remaining notes are on the crystal's structure and ground state.", "The magnetic order is undecided, since the lowest states are too close to rank with confidence. DFT often gives a metal weak moments that the real one lacks, so this one's may not be real."]}, "run_times": {"this_property": ["Our DFT code, r²SCAN single point with Bader charges (10 atoms, 350 k-points, spin-polarised): 29 s on 16 vCPUs (AMD EPYC)."]}}